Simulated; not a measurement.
{"material": "I4/mcm CuAl₂(110) on I4mm Pb₂ZrTiO₆(110) [perovskite (100)]", "family": "metals on semiconductors and insulators", "design": {"substrate": "Pb2ZrTiO6", "film": "CuAl2", "fit": 1}, "method": "One abrupt interface between two stoichiometric slabs in vacuum, at 0 K, with the film strained to the substrate. Indices are on the axes of each space group's standard setting. Each crystal was relaxed beforehand in r²SCAN+rVV10 in VASP. The learned potential PET-MAD ranked its faces and endings, and with D3 chose the arrangement, and but for magnetic metals and some other magnets set the film's thinning and inner displacements and each slab's far face, which DFT holds as they are. r²SCAN+rVV10 in our DFT code (PAW, 480 eV, dipole correction) relaxed up to 6 Å on each side of the interface, and the same atoms of each slab alone, for up to three pairs of endings. The values are those of the pair with the highest work of separation less the cost of its two cuts, which is the potential's less what the bare slabs gain in DFT. Band edges are those of the unstrained bulk crystals in HSE06, plus any spin–orbit shift, lined up by the atoms' potentials in each slab's middle, and followed to the interface along any field there. The spin–orbit shifts of Pb₂ZrTiO₆ are HSE06's own, on that build. They're how far the whole zone's edges move, against the mean potential, when the coupling is turned on.", "check_against_measurements": {"summary": "The barriers were compared with published measurements on 249 pairs, whatever face was measured and with a pair's two barriers related by its measured gap, and were 0.45 eV off for electrons and 0.53 for holes (root mean square), with the largest misses on wide gaps. Their differences between two substrates under one metal beat predicting none, though for electrons only narrowly without the gaps of over 5 eV, but those between two metals on one substrate didn't: they were 0.44 eV off against 0.38, though 70% of those measured at 0.2 eV or more had the right sign. The works were compared with those of 62 pairs, mostly from liquid drops on ceramics or glass and then raised by 28% (the median by which the solid metals' calculated surface energies exceed their liquids' measured surface tensions), and were 0.76 J/m² too high on average, most of all on nitrides, SiC and diamond, and their differences were worse than predicting none (1.04 against 0.54 J/m²). The dipole is unchecked. Where two metals' barriers were calculated to differ by 0.65 eV or more, the measured difference was typically a third of that, so a ranking of metals is the calculation's, and may not hold in real contacts. The 25 electron barriers that were calculated at 0.6 eV or less, with 1.5 eV or more for holes, were 0.5 eV too low on average. About a fifth of the library was added after this comparison: most of its magnets, ordered alloys and semimetals, every crystal of over 24 atoms, and those with Pr, Nd or a noble gas. Eleven electron barriers with those metals, seven of them Cr's, were then 0.77 eV off, or 0.43 without Cr on BN, which was 2.2 eV too low. Three more were stopped unfinished.", "properties": {"electron barrier": {"bar": "missed, with an error in a change of substrate of 0.63 eV, against a bar of 0.40 and 1.31 for predicting no change", "least_change_taken_as_resolved": "0.65 eV"}, "hole barrier": {"bar": "missed, with an error in a change of substrate of 0.80 eV, against a bar of 0.40 and 1.71 for predicting no change", "least_change_taken_as_resolved": "0.8 eV"}}, "failed": {"a barrier's change between two metals on one substrate": "an error of 0.44 eV, against a bar of 0.40 and 0.38 for predicting no change", "work of separation": "an error in a change of 1.04 J/m², against a bar of 0.45 and 0.54 for predicting no change"}}, "known_limit": "Against measurements of liquid metals on crystals with a gap, this method's works of separation did worse than predicting no change. They are those of ideal, clean faces, and can be many times the measured ones, above all on diamond, SiC and nitrides. Our DFT code often warns that a k-mesh, which is shifted off Γ, lacks the crystal's symmetry. For 107 bulk crystals with that warning, the HSE06 gaps were within 0.1 eV of VASP's. Its effect on the slabs is untested.", "warnings": ["Pb₂ZrTiO₆ is a small ordered cell, which stands for a crystal whose mixed atoms are usually disordered. Its gap and band edges may differ from a random one's by a few tenths of an eV.", "Nothing tests how far the two crystals would react in time, or whether this interface could be grown. Other faces, endings or oxygen contents can give very different values."], "caution": "Some of these results are doubtful; see the notes after them.", "substrate": {"formula": "Pb2ZrTiO6", "space_group": "I4mm", "lattice_lengths_A": [5.683, 5.683, 8.287], "face": "(110)", "cells_in_the_ending": 1, "outer_planes_before_relaxing": "ZrTiO₄, Pb₂O₂ at 2.0 Å", "on_the_relaxed_bare_face": "each element's outermost atom lies at a depth of 0.0 Å for O, 0.3 Å for Zr, 0.3 Å for Ti and 1.7 Å for Pb", "hse06_gap_eV": 3.11, "r2scan_rvv10_gap_without_spin_orbit_coupling_eV": 2.58, "spin_orbit_coupling_included": true, "bare_ionisation_energy_eV": 5.95, "bare_electron_affinity_eV": 2.84}, "film": {"formula": "CuAl2", "space_group": "I4/mcm", "lattice_lengths_A": [5.99, 5.99, 4.791], "face": "(110)", "cells_in_the_ending": 1, "outer_planes_before_relaxing": "Al, Cu₂ at 0.8 Å, Al at 1.5 Å, Al₂ at 2.9 Å", "on_the_relaxed_bare_face": "each element's outermost atom lies at a depth of 0.0 Å for Al and 0.5 Å for Cu", "note": "The lattice lengths are the unstrained crystal's, and the bare levels the strained film's.", "bare_work_function_eV": 4.45}, "fit": "5 cells of CuAl₂(110) on 3 of Pb₂ZrTiO₆(110), with [1-13] along [001], in 99.9 Å² and 240 atoms; the film is strained by +0.1% and −1.7% in the plane and +0.7% along its normal", "values": {"electron_barrier_eV": 0.26, "hole_barrier_eV": 2.85, "work_of_separation_J_per_m2": 1.42, "shortest_distance_across_A": 1.83, "interface_dipole_eV": 1.34}, "standard_errors": {}, "definitions": {"electron_barrier_eV": "The substrate's conduction edge less the Fermi level.", "hole_barrier_eV": "The Fermi level less the substrate's valence edge.", "work_of_separation_J_per_m2": "The energy to part the interface into two relaxed slabs, with the film still strained.", "shortest_distance_across_A": "The shortest distance between an atom of the substrate and one of the film.", "interface_dipole_eV": "How far joining raises the film's levels against the substrate's, from where a common vacuum level puts them."}, "search": ["the learned potential PET-MAD, with D3's dispersion, relaxed 32 placings of 4 pairs of endings, and has a work of separation of 1.59 J/m² for this one", "Pb₂ZrTiO₆ ends, before relaxing and in one cell of its face, in ZrTiO₄, Pb₂O₂ at 2.0 Å", "CuAl₂ ends, before relaxing and in one cell of its face, in Al, Cu₂ at 0.8 Å, Al at 1.5 Å, Al₂ at 2.9 Å", "Pb₂ZrTiO₆'s indices are on its ordered cell's axes, and its (110) is the (100) face of its parent perovskite"], "other_endings": ["in the same DFT with Pb₂ZrTiO₆ ending in Pb₂O₂, ZrTiO₄ at 2.1 Å, which ranks 0.16 J/m² behind: electron barrier 0.76 eV, hole barrier 2.35 eV, dipole +1.20 eV and work of separation 1.28 J/m², with a bare ionisation energy of 5.60 eV for Pb₂ZrTiO₆ and Al–O nearest across (its joined cell's furthest atom, of Cu, moved 0.64 Å)", "in the same DFT with CuAl₂ ending in Al₂, Al at 1.3 Å, Cu₂ at 2.1 Å, Al at 2.9 Å, which ranks 0.31 J/m² behind: electron barrier 0.03 eV, hole barrier 3.08 eV, dipole +1.63 eV and work of separation 1.12 J/m², with a bare work function of 4.51 eV for CuAl₂ and Al–O nearest across (its joined cell's furthest atom, of Al, moved 1.19 Å; less sure, for charge in r²SCAN's own bands)"], "bonding": "shortest distance across 1.83 Å (Al–O, the film's atom first); contacts within 1.17 times their covalent radii and 0.7 Å of both atoms' shortest: Al–O 6.0 per nm² at 1.83–1.91 Å, Cu–Zr 7.0 per nm² at 2.77–3.53 Å, Cu–Ti 4.0 per nm² at 2.81–3.34 Å, Al–Zr 1.0 per nm² at 3.23 Å", "structure": {"cell_A": [[-5.949, 5.769, 0.0], [-5.418, -11.539, 0.0], [0.0, 0.0, 44.8]], "symbols": "O Pb Pb O Zr Ti O O O O O Pb Pb O Zr Ti O O O O O Pb Pb O Zr Ti O O O O O Pb Pb O Zr Ti O O O O O Pb Pb O Zr Ti O O O O O Pb Pb O Zr Ti O O O O O Pb Pb O Zr Ti O O O O O Pb Pb O Zr Ti O O O O O Pb Pb O Zr Ti O O O O O Pb Pb O Zr Ti O O O O O Pb Pb O Zr Ti O O O O O Pb Pb O Zr Ti O O O O O Pb Pb O Zr Ti O O O O O Pb Pb O Zr Ti O O O O O Pb Pb O Zr Ti O O O O Al Al Al Cu Cu Al Al Al Al Cu Cu Al Al Al Al Cu Cu Al Al Al Al Cu Cu Al Al Al Al Cu Cu Al Al Al Al Cu Cu Al Al Al Al Cu Cu Al Al Al Al Cu Cu Al Al Al Al Cu Cu Al Al Al Al Cu Cu Al Al Al Al Cu Cu Al Al Al Al Cu Cu Al Al Al Al Cu Cu Al Al Al Al Cu Cu Al Al Al Al Cu Cu Al", "substrate_atoms": 150, "positions_from_the_learned_potential_A": [[-6.74, 1.56, 6.74], [-1.5, -1.9, 6.84], [-4.3, -4.34, 6.76], [-3.88, -2.07, 6.87], [-7.05, 1.13, 8.73], [-4.12, -1.68, 8.69], [-2.16, -2.91, 8.79], [-5.62, -0.61, 8.63], [-2.78, -0.24, 8.65], [-4.97, -3.51, 8.83], [-3.85, -1.85, 10.7], [-4.16, -4.44, 10.85], [-1.41, -1.67, 10.79], [-6.82, 1.11, 10.82], [-4.09, -1.63, 12.78], [-7.05, 1.24, 12.78], [-5.49, -0.27, 12.78], [-2.42, -3.25, 12.78], [-5.32, -3.32, 12.78], [-2.44, -0.35, 12.78], [-6.85, 1.05, 14.73], [-1.35, -1.49, 14.79], [-4.15, -4.37, 14.79], [-3.88, -1.84, 14.84], [-7.06, 1.25, 16.8], [-4.08, -1.65, 16.8], [-2.52, -3.16, 16.8], [-5.39, -0.37, 16.8], [-2.52, -0.44, 16.8], [-5.24, -3.24, 16.8], [-3.88, -1.84, 18.75], [-4.15, -4.37, 18.8], [-1.35, -1.49, 18.8], [-6.85, 1.05, 18.86], [-4.07, -1.65, 20.78], [-7.09, 1.26, 20.81], [-5.47, -0.28, 20.96], [-2.42, -3.25, 20.74], [-5.32, -3.33, 20.84], [-2.43, -0.36, 20.82], [-7.08, 1.09, 22.84], [-1.33, -1.48, 22.81], [-4.15, -4.41, 22.82], [-3.7, -1.95, 22.81], [-6.97, 1.14, 24.88], [-4.11, -1.6, 24.63], [-2.47, -3.18, 25.02], [-5.35, -0.33, 24.36], [-2.55, -0.4, 24.63], [-5.36, -3.08, 24.55], [-6.39, -9.98, 6.74], [-7.1, -7.67, 6.84], [-4.48, 1.43, 6.76], [-4.06, 3.7, 6.87], [-1.28, 1.13, 8.73], [-4.3, 4.09, 8.69], [-7.76, -8.68, 8.79], [-5.8, 5.16, 8.63], [-8.37, -6.01, 8.65], [-5.15, 2.26, 8.83], [-9.45, -7.62, 10.7], [-4.34, 1.33, 10.85], [-7.01, -7.44, 10.79], [-6.47, -10.43, 10.82], [-4.26, 4.14, 12.78], [-1.28, 1.24, 12.78], [-5.67, 5.5, 12.78], [-2.59, 2.52, 12.78], [-5.5, 2.45, 12.78], [-8.03, -6.12, 12.78], [-1.08, 1.05, 14.73], [-6.94, -7.26, 14.79], [-4.32, 1.39, 14.79], [-4.06, 3.93, 14.84], [-1.29, 1.25, 16.8], [-4.25, 4.12, 16.8], [-2.69, 2.61, 16.8], [-5.57, 5.4, 16.8], [-8.12, -6.21, 16.8], [-5.41, 2.53, 16.8], [-4.06, 3.93, 18.75], [-4.32, 1.39, 18.8], [-6.94, -7.26, 18.8], [-1.08, 1.05, 18.86], [-4.26, 4.12, 20.8], [-1.29, 1.24, 20.83], [-11.07, -6.04, 20.81], [-2.61, 2.51, 20.85], [-5.52, 2.44, 20.83], [-8.05, -6.12, 20.84], [-1.11, 0.99, 22.82], [-6.75, -7.2, 22.7], [-4.28, 1.36, 22.78], [-4.2, 3.95, 22.93], [-1.3, 1.2, 24.94], [-9.46, -7.28, 24.76], [-2.86, 2.48, 25.0], [-10.77, -5.83, 24.99], [-8.03, -6.22, 24.67], [-5.35, 2.39, 24.97], [-6.56, -4.21, 6.74], [-7.27, -1.9, 6.84], [-10.07, -4.34, 6.76], [-3.7, -7.84, 6.87], [-6.87, -4.64, 8.73], [-3.95, -7.45, 8.69], [-7.94, -2.91, 8.79], [-5.45, -6.38, 8.63], [-8.55, -0.24, 8.65], [-4.79, -9.28, 8.83], [-3.68, -7.62, 10.7], [-9.94, -4.44, 10.85], [-7.18, -1.67, 10.79], [-6.65, -4.66, 10.82], [-3.91, -7.4, 12.78], [-6.87, -4.53, 12.78], [-5.31, -6.04, 12.78], [-8.19, -3.25, 12.78], [-5.14, -9.09, 12.78], [-8.21, -0.35, 12.78], [-6.68, -4.72, 14.73], [-7.12, -1.49, 14.79], [-9.92, -4.37, 14.79], [-3.7, -7.61, 14.84], [-6.89, -4.52, 16.8], [-3.9, -7.42, 16.8], [-8.29, -3.16, 16.8], [-5.21, -6.14, 16.8], [-8.29, -0.44, 16.8], [-5.06, -9.01, 16.8], [-3.7, -7.61, 18.75], [-9.92, -4.37, 18.8], [-7.12, -1.49, 18.8], [-6.68, -4.72, 18.86], [-3.87, -7.42, 20.78], [-6.89, -4.52, 20.8], [-5.33, -6.09, 20.79], [-8.2, -3.26, 20.85], [-5.16, -9.06, 20.88], [-8.21, -0.34, 20.74], [-6.6, -4.8, 22.77], [-7.01, -1.47, 22.79], [-10.0, -4.54, 22.79], [-3.73, -7.27, 22.89], [-6.91, -4.41, 24.8], [-3.91, -7.62, 24.67], [-8.49, -3.3, 24.51], [-5.18, -6.15, 25.03], [-8.0, -0.78, 25.06], [-5.25, -8.87, 24.46], [-2.18, -1.53, 38.06], [-2.86, -4.18, 38.06], [-6.14, 2.34, 36.82], [-3.16, -0.55, 35.92], [-0.84, -1.13, 35.91], [-2.52, -2.85, 35.2], [-5.8, 3.64, 33.8], [-6.47, 1.04, 33.8], [-2.51, -2.86, 32.48], [-0.83, -1.12, 31.7], [-3.16, -0.54, 31.69], [-6.13, 2.32, 30.93], [-2.19, -1.46, 29.56], [-2.82, -4.08, 29.68], [-6.11, 2.38, 28.24], [-7.81, 0.68, 27.67], [-5.51, 0.09, 27.4], [-2.51, -2.86, 26.81], [-5.53, -5.0, 38.06], [-6.22, -7.64, 38.06], [-3.55, -6.9, 36.82], [-6.52, -4.01, 35.92], [-4.19, -4.59, 35.91], [-5.87, -6.32, 35.2], [-3.2, -5.6, 33.8], [-3.88, -8.19, 33.8], [-5.87, -6.32, 32.48], [-4.2, -4.58, 31.7], [-6.52, -4.01, 31.7], [-3.55, -6.91, 30.92], [-5.56, -5.06, 29.62], [-6.18, -7.68, 29.54], [-3.53, -6.94, 28.25], [-5.2, -8.71, 27.4], [-8.81, -3.43, 27.37], [-5.7, -6.34, 26.77], [-6.83, -0.38, 38.06], [-7.52, -3.03, 38.06], [-4.84, -2.28, 36.82], [-7.81, 0.61, 35.92], [-5.49, 0.03, 35.91], [-7.17, -1.7, 35.2], [-4.5, -0.98, 33.8], [-5.18, -3.57, 33.8], [-7.16, -1.7, 32.48], [-5.48, 0.02, 31.71], [-7.81, 0.59, 31.73], [-4.84, -2.27, 30.81], [-6.82, -0.43, 29.62], [-7.51, -3.04, 29.58], [-4.87, -2.18, 28.04], [-6.49, -3.98, 27.5], [-4.18, -4.55, 27.66], [-7.31, -1.53, 26.6], [-3.47, 3.08, 38.06], [-4.16, 0.43, 38.06], [-1.48, 1.18, 36.82], [-4.46, 4.07, 35.92], [-7.55, -8.05, 35.91], [-3.81, 1.76, 35.2], [-6.56, -9.06, 33.8], [-1.82, -0.11, 33.8], [-3.81, 1.76, 32.48], [-7.54, -8.05, 31.67], [-4.45, 4.07, 31.7], [-1.48, 1.18, 30.86], [-3.45, 3.01, 29.58], [-4.18, 0.41, 29.53], [-1.51, 1.18, 28.15], [-3.17, -0.44, 27.25], [-0.85, -1.12, 27.55], [-4.12, 1.92, 26.31], [-10.19, -3.84, 38.06], [-5.45, 5.05, 38.06], [-8.2, -5.74, 36.82], [-5.22, -8.62, 35.92], [-8.85, -3.43, 35.91], [-10.53, -5.16, 35.2], [-7.86, -4.44, 33.8], [-8.53, -7.03, 33.8], [-10.52, -5.17, 32.48], [-8.84, -3.45, 31.7], [-5.22, -8.64, 31.7], [-8.19, -5.74, 30.82], [-10.15, -3.83, 29.56], [-5.43, 5.09, 29.6], [-8.12, -5.74, 28.07], [-4.41, 4.05, 27.59], [-7.52, -8.05, 27.42], [-10.44, -5.29, 26.76]], "relaxed_positions_A": [[-6.74, 1.56, 6.74], [-1.5, -1.9, 6.84], [-4.3, -4.34, 6.76], [-3.88, -2.07, 6.87], [-7.05, 1.13, 8.73], [-4.12, -1.68, 8.69], [-2.16, -2.91, 8.79], [-5.62, -0.61, 8.63], [-2.78, -0.24, 8.65], [-4.97, -3.51, 8.83], [-3.85, -1.85, 10.7], [-4.16, -4.44, 10.85], [-1.41, -1.67, 10.79], [-6.82, 1.11, 10.82], [-4.09, -1.63, 12.78], [-7.05, 1.24, 12.78], [-5.49, -0.27, 12.78], [-2.42, -3.25, 12.78], [-5.32, -3.32, 12.78], [-2.44, -0.35, 12.78], [-6.85, 1.05, 14.73], [-1.35, -1.49, 14.79], [-4.15, -4.37, 14.79], [-3.88, -1.84, 14.84], [-7.06, 1.25, 16.8], [-4.08, -1.65, 16.8], [-2.52, -3.16, 16.8], [-5.39, -0.37, 16.8], [-2.52, -0.44, 16.8], [-5.24, -3.24, 16.8], [-3.88, -1.84, 18.75], [-4.15, -4.37, 18.8], [-1.35, -1.49, 18.8], [-6.85, 1.05, 18.86], [-4.08, -1.65, 20.78], [-7.08, 1.25, 20.82], [-5.48, -0.28, 20.94], [-2.43, -3.26, 20.72], [-5.32, -3.33, 20.82], [-2.43, -0.37, 20.81], [-7.12, 1.08, 22.83], [-1.34, -1.5, 22.8], [-4.12, -4.4, 22.84], [-3.71, -1.97, 22.8], [-6.98, 1.14, 24.88], [-4.09, -1.57, 24.64], [-2.47, -3.14, 25.0], [-5.36, -0.32, 24.35], [-2.57, -0.35, 24.5], [-5.35, -3.06, 24.56], [-6.39, -9.98, 6.74], [-7.1, -7.67, 6.84], [-4.48, 1.43, 6.76], [-4.06, 3.7, 6.87], [-1.28, 1.13, 8.73], [-4.3, 4.09, 8.69], [-7.76, -8.68, 8.79], [-5.8, 5.16, 8.63], [-8.37, -6.01, 8.65], [-5.15, 2.26, 8.83], [-9.45, -7.62, 10.7], [-4.34, 1.33, 10.85], [-7.01, -7.44, 10.79], [-6.47, -10.43, 10.82], [-4.26, 4.14, 12.78], [-1.28, 1.24, 12.78], [-5.67, 5.5, 12.78], [-2.59, 2.52, 12.78], [-5.5, 2.45, 12.78], [-8.03, -6.12, 12.78], [-1.08, 1.05, 14.73], [-6.94, -7.26, 14.79], [-4.32, 1.39, 14.79], [-4.06, 3.93, 14.84], [-1.29, 1.25, 16.8], [-4.25, 4.12, 16.8], [-2.69, 2.61, 16.8], [-5.57, 5.4, 16.8], [-8.12, -6.21, 16.8], [-5.41, 2.53, 16.8], [-4.06, 3.93, 18.75], [-4.32, 1.39, 18.8], [-6.94, -7.26, 18.8], [-1.08, 1.05, 18.86], [-4.26, 4.11, 20.82], [-1.28, 1.24, 20.84], [-11.07, -6.05, 20.79], [-2.6, 2.5, 20.83], [-5.52, 2.44, 20.8], [-8.05, -6.13, 20.81], [-1.09, 1.0, 22.79], [-6.79, -7.23, 22.77], [-4.26, 1.35, 22.81], [-4.18, 3.94, 22.93], [-1.3, 1.21, 24.93], [-9.49, -7.27, 24.79], [-2.85, 2.5, 24.98], [-10.78, -5.82, 25.0], [-8.03, -6.22, 24.7], [-5.35, 2.38, 24.95], [-6.56, -4.21, 6.74], [-7.27, -1.9, 6.84], [-10.07, -4.34, 6.76], [-3.7, -7.84, 6.87], [-6.87, -4.64, 8.73], [-3.95, -7.45, 8.69], [-7.94, -2.91, 8.79], [-5.45, -6.38, 8.63], [-8.55, -0.24, 8.65], [-4.79, -9.28, 8.83], [-3.68, -7.62, 10.7], [-9.94, -4.44, 10.85], [-7.18, -1.67, 10.79], [-6.65, -4.66, 10.82], [-3.91, -7.4, 12.78], [-6.87, -4.53, 12.78], [-5.31, -6.04, 12.78], [-8.19, -3.25, 12.78], [-5.14, -9.09, 12.78], [-8.21, -0.35, 12.78], [-6.68, -4.72, 14.73], [-7.12, -1.49, 14.79], [-9.92, -4.37, 14.79], [-3.7, -7.61, 14.84], [-6.89, -4.52, 16.8], [-3.9, -7.42, 16.8], [-8.29, -3.16, 16.8], [-5.21, -6.14, 16.8], [-8.29, -0.44, 16.8], [-5.06, -9.01, 16.8], [-3.7, -7.61, 18.75], [-9.92, -4.37, 18.8], [-7.12, -1.49, 18.8], [-6.68, -4.72, 18.86], [-3.89, -7.4, 20.79], [-6.88, -4.54, 20.81], [-5.33, -6.08, 20.76], [-8.2, -3.27, 20.86], [-5.15, -9.07, 20.85], [-8.21, -0.35, 20.7], [-6.6, -4.81, 22.76], [-7.03, -1.49, 22.79], [-9.96, -4.54, 22.78], [-3.7, -7.21, 22.88], [-6.9, -4.4, 24.8], [-3.91, -7.61, 24.66], [-8.48, -3.3, 24.46], [-5.18, -6.16, 25.02], [-8.02, -0.79, 25.05], [-5.24, -8.86, 24.39], [-2.17, -1.51, 38.16], [-2.86, -4.16, 38.16], [-6.13, 2.36, 36.92], [-3.16, -0.53, 36.01], [-0.83, -1.11, 36.01], [-2.51, -2.84, 35.29], [-5.79, 3.65, 33.9], [-6.47, 1.06, 33.9], [-2.51, -2.84, 32.58], [-0.82, -1.09, 31.76], [-3.16, -0.53, 31.75], [-6.13, 2.35, 31.03], [-2.2, -1.46, 29.6], [-2.81, -4.08, 29.72], [-6.11, 2.39, 28.29], [-7.81, 0.71, 27.68], [-5.52, 0.1, 27.43], [-2.52, -2.84, 26.8], [-5.53, -4.98, 38.16], [-6.22, -7.62, 38.16], [-3.54, -6.88, 36.92], [-6.52, -3.99, 36.01], [-4.19, -4.57, 36.01], [-5.87, -6.3, 35.29], [-3.2, -5.58, 33.9], [-3.88, -8.17, 33.9], [-5.86, -6.3, 32.58], [-4.19, -4.56, 31.77], [-6.51, -3.99, 31.77], [-3.54, -6.88, 31.0], [-5.57, -5.03, 29.66], [-6.18, -7.65, 29.6], [-3.53, -6.9, 28.3], [-5.2, -8.68, 27.42], [-8.82, -3.4, 27.42], [-5.7, -6.32, 26.78], [-6.82, -0.36, 38.16], [-7.51, -3.01, 38.16], [-4.84, -2.26, 36.92], [-7.81, 0.63, 36.01], [-5.48, 0.05, 36.01], [-7.17, -1.68, 35.29], [-4.5, -0.96, 33.9], [-5.17, -3.55, 33.9], [-7.16, -1.68, 32.58], [-5.48, 0.04, 31.77], [-7.81, 0.61, 31.8], [-4.82, -2.26, 30.93], [-6.82, -0.39, 29.64], [-7.5, -3.0, 29.62], [-4.89, -2.18, 28.06], [-6.5, -3.97, 27.51], [-4.18, -4.53, 27.67], [-7.34, -1.51, 26.62], [-3.47, 3.1, 38.16], [-4.16, 0.45, 38.16], [-1.48, 1.2, 36.92], [-4.45, 4.09, 36.01], [-7.55, -8.03, 36.01], [-3.81, 1.78, 35.29], [-6.56, -9.04, 33.9], [-1.81, -0.09, 33.9], [-3.8, 1.78, 32.58], [-7.55, -8.03, 31.75], [-4.45, 4.09, 31.77], [-1.48, 1.2, 30.94], [-3.46, 3.04, 29.62], [-4.17, 0.45, 29.57], [-1.52, 1.2, 28.16], [-3.19, -0.44, 27.29], [-0.85, -1.11, 27.56], [-4.11, 1.94, 26.3], [-10.18, -3.82, 38.16], [-5.45, 5.07, 38.16], [-8.2, -5.72, 36.92], [-5.22, -8.6, 36.01], [-8.84, -3.41, 36.01], [-10.52, -5.14, 35.29], [-7.85, -4.42, 33.9], [-8.53, -7.01, 33.9], [-10.52, -5.15, 32.58], [-8.84, -3.42, 31.77], [-5.22, -8.62, 31.77], [-8.19, -5.72, 30.96], [-10.16, -3.82, 29.61], [-5.41, 5.1, 29.62], [-8.14, -5.72, 28.15], [-4.42, 4.06, 27.57], [-7.51, -8.02, 27.48], [-10.45, -5.25, 26.79]], "largest_force_eV_per_A": 0.013}, "notes_on_the_results": {"warnings": ["The comparison with measurements had no search of the whole zone, and took every spin–orbit shift from r²SCAN, so it doesn't test how the edges of Pb₂ZrTiO₆ are found here."]}, "run_times": ["structure search with the learned potential PET-MAD and D3 (240 atoms): 466 s on 16 vCPUs (Intel Xeon).", "r²SCAN+rVV10 potentials and edges of a bulk crystal in our DFT code (10 atoms): 7 s on 16 vCPUs (AMD EPYC).", "HSE06 band edges of a bulk crystal in our DFT code (10 atoms): 39 s on 16 vCPUs (Intel Xeon).", "r²SCAN+rVV10 relaxation of a slab in our DFT code, 7 runs (90 to 240 atoms): 82 to 1,667 s each on 16 vCPUs (AMD EPYC, Intel Xeon).", "r²SCAN+rVV10 single point of a slab in our DFT code, 3 runs (240 atoms): 399 to 515 s each on 60 vCPUs (AMD EPYC, Intel Xeon).", "r²SCAN+rVV10 single point of a slab in our DFT code, 4 runs (90 to 150 atoms): 70 to 387 s each on 16 vCPUs (AMD EPYC, Intel Xeon).", "HSE06 band edges of Pb₂ZrTiO₆, at listed points and over the zone, in our DFT code (10 atoms): 21 s on 16 vCPUs (AMD EPYC).", "HSE06 band edges of Pb₂ZrTiO₆ over the zone, without and with spin–orbit coupling, each started from r²SCAN, in our DFT code (10 atoms): 351 s on 16 vCPUs (Intel Xeon)."]}